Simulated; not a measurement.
{"material": "amorphous Mg₅₆Si₃₈Al₆ oxide", "family": "silicate, aluminate and oxynitride glasses", "design": {"Al": 6, "Mg": 56, "Sr": 0, "La": 0, "Y": 0, "Sc": 0, "Ta": 0, "Ti": 0, "nitrogen": 0}, "nominal_atomic_percent": {"Mg": 23.24, "Si": 15.77, "Al": 2.49, "O": 58.51}, "method": "One small cell of this glass, which a learned potential quenched from the melt. r²SCAN in the DFT code relaxed the atoms without spin, in a cell whose volume the potential had set, and HSE06 was run on the result. A gap lies between a cell's highest filled and lowest empty levels at Γ, so tail and defect states count. The formation energy is from the elements' crystals and O₂ and N₂ molecules, with no correction. The quench is many orders of magnitude faster than any real melt's, and the glass has no hydrogen or pores, so a deposited film may be denser or lighter. This composition may crystallise or unmix when it is really melted.", "check_against_measurements": "None of these values has been checked against measurements.", "atoms_in_the_cell": {"Al": 2, "Mg": 19, "O": 48, "Si": 13}, "shows_crystalline_order": false, "formation_energy_ev_per_atom": -2.938, "r2scan_gap_ev": 4.154, "hse06_gap_ev": 5.162, "relaxation": {"converged": true, "steps": 4, "energy_change_ev": -0.046, "largest_force_left_ev_per_angstrom": 0.059}, "structure_from_the_learned_potential": {"cubic_cell_side_angstrom": 10.012, "positions_angstrom": {"Al": [[9.63, 3.35, 7.843], [7.827, 4.122, 4.804]], "Mg": [[4.179, 5.466, 1.776], [8.281, 5.717, 7.557], [6.018, 3.661, 7.527], [8.05, 7.61, 3.248], [4.466, 1.967, 3.211], [1.114, 7.683, 1.429], [1.653, 4.119, 0.328], [3.438, 5.539, 7.948], [0.007, 4.821, 2.385], [3.25, 0.19, 1.103], [5.753, 6.118, 5.087], [5.247, 0.852, 8.613], [7.581, 2.701, 9.994], [8.044, 1.686, 2.818], [7.75, 7.275, 0.5], [0.607, 8.347, 7.467], [1.887, 1.397, 8.538], [3.271, 0.09, 5.978], [0.4, 0.973, 5.438]], "O": [[7.573, 2.37, 4.741], [5.074, 6.251, 7.005], [4.422, 3.397, 1.835], [8.082, 9.977, 5.764], [8.867, 7.655, 6.92], [4.035, 2.041, 5.081], [4.212, 8.745, 5.048], [5.646, 2.846, 9.395], [6.483, 1.679, 7.16], [7.132, 7.589, 4.957], [1.196, 6.515, 5.199], [9.187, 2.063, 6.666], [9.99, 1.324, 3.527], [1.212, 9.138, 5.586], [9.529, 4.59, 4.37], [6.199, 0.95, 2.693], [7.823, 3.465, 1.804], [8.153, 3.889, 8.574], [2.318, 8.067, 3.32], [0.942, 3.079, 8.87], [9.467, 8.385, 0.386], [2.003, 4.002, 5.264], [5.334, 0.046, 0.34], [0.865, 0.52, 1.116], [9.88, 8.022, 3.421], [7.073, 6.658, 8.792], [4.487, 8.995, 2.398], [4.615, 7.588, 9.104], [2.256, 7.297, 7.983], [3.549, 4.585, 9.778], [4.459, 6.528, 3.525], [3.481, 9.762, 8.016], [7.044, 8.525, 1.864], [3.316, 1.87, 9.879], [3.894, 3.743, 7.102], [2.035, 1.689, 6.521], [8.441, 0.964, 0.343], [0.406, 0.011, 8.587], [2.531, 8.596, 0.278], [0.895, 3.125, 1.871], [2.644, 1.217, 2.721], [6.734, 4.894, 3.672], [7.111, 4.768, 6.227], [6.368, 8.642, 7.293], [1.422, 5.753, 1.425], [6.034, 5.581, 1.144], [8.411, 6.015, 2.003], [0.046, 4.847, 6.901]], "Si": [[4.273, 3.157, 0.224], [0.723, 4.987, 5.434], [3.175, 8.344, 8.845], [7.709, 1.524, 6.149], [7.633, 8.452, 6.229], [1.106, 1.603, 2.363], [3.041, 2.919, 5.995], [7.14, 4.936, 2.081], [1.099, 7.964, 4.426], [5.799, 7.271, 8.039], [3.948, 8.064, 3.643], [9.696, 9.979, 0.061], [5.902, 9.644, 1.777]]}}, "structure_relaxed_by_dft": {"cubic_cell_side_angstrom": 10.012, "positions_angstrom": {"Al": [[9.637, 3.346, 7.841], [7.823, 4.117, 4.802]], "Mg": [[4.179, 5.444, 1.785], [8.289, 5.714, 7.548], [6.031, 3.669, 7.54], [8.049, 7.606, 3.248], [4.469, 1.963, 3.21], [1.098, 7.692, 1.433], [1.65, 4.122, 0.33], [3.454, 5.543, 7.968], [0.013, 4.818, 2.374], [3.242, 0.191, 1.111], [5.751, 6.126, 5.08], [5.251, 0.854, 8.63], [7.594, 2.712, 10.009], [8.048, 1.678, 2.809], [7.746, 7.281, 0.502], [0.61, 8.355, 7.468], [1.887, 1.401, 8.547], [3.274, 0.08, 5.976], [0.408, 0.974, 5.435]], "O": [[7.562, 2.363, 4.732], [5.082, 6.251, 7.007], [4.419, 3.377, 1.83], [8.084, 9.972, 5.762], [8.87, 7.658, 6.921], [4.034, 2.052, 5.079], [4.195, 8.721, 5.065], [5.658, 2.85, 9.399], [6.484, 1.688, 7.157], [7.13, 7.589, 4.956], [1.186, 6.513, 5.187], [9.184, 2.066, 6.661], [9.99, 1.315, 3.521], [1.215, 9.13, 5.588], [9.523, 4.584, 4.36], [6.202, 0.94, 2.697], [7.829, 3.469, 1.82], [8.172, 3.905, 8.583], [2.309, 8.072, 3.318], [0.96, 3.092, 8.856], [9.467, 8.386, 0.369], [1.99, 3.996, 5.254], [5.325, 0.054, 0.356], [0.872, 0.519, 1.108], [9.873, 8.039, 3.422], [7.084, 6.65, 8.787], [4.477, 9.003, 2.42], [4.625, 7.597, 9.104], [2.266, 7.3, 7.992], [3.55, 4.579, 9.788], [4.446, 6.528, 3.523], [3.479, 9.77, 8.015], [7.036, 8.515, 1.867], [3.321, 1.869, 9.879], [3.886, 3.75, 7.092], [2.043, 1.687, 6.524], [8.441, 0.968, 0.339], [0.407, 0.02, 8.583], [2.53, 8.598, 0.274], [0.887, 3.119, 1.858], [2.644, 1.228, 2.73], [6.737, 4.909, 3.677], [7.116, 4.765, 6.23], [6.374, 8.634, 7.291], [1.41, 5.766, 1.399], [6.033, 5.564, 1.155], [8.414, 6.012, 1.993], [0.037, 4.842, 6.894]], "Si": [[4.278, 3.151, 0.222], [0.708, 4.985, 5.426], [3.185, 8.351, 8.845], [7.709, 1.519, 6.142], [7.633, 8.448, 6.225], [1.105, 1.601, 2.358], [3.032, 2.921, 5.99], [7.145, 4.939, 2.085], [1.091, 7.968, 4.418], [5.805, 7.269, 8.041], [3.936, 8.062, 3.656], [9.694, 9.983, 0.058], [5.892, 9.634, 1.793]]}}, "run_times": ["a learned potential's quench at 7 K/ps in LAMMPS, 4 melts to a run, 4 runs (400 atoms): 3,497 to 3,622 s each on 4 vCPUs (Intel Xeon).", "a learned potential's quench of 6 small cells in LAMMPS (82 atoms): 216 s on 4 vCPUs (Intel Xeon).", "r²SCAN relaxation, 6 runs (82 atoms): 10 to 31 s each on 16 vCPUs (AMD EPYC, Intel Xeon).", "r²SCAN single point, 6 runs (82 atoms): 5 to 11 s each on 16 vCPUs (AMD EPYC, Intel Xeon).", "HSE06 single point, 6 runs (82 atoms): 15 to 25 s each on 16 vCPUs (AMD EPYC, Intel Xeon)."]}